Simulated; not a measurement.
{"property": "wetting of a surface by a metal: the energies of its first pseudomorphic layers", "metal": "V", "substrate": "bare TiN(100)", "series": ["Whole layers on bare TiN(100), by the metal", "Whole layers of V, by the substrate"], "slab": "The slab was cut from the bulk crystal, with 8 atomic layers. The lowest 2 are held at the bulk's places. Its cell has 16 atoms. ", "method": "Plane-wave PAW DFT, with a dipole correction, a 16×16 k-mesh shifted off Γ and 0.15 eV of Gaussian smearing, from which the energies are extrapolated to none. r²SCAN+rVV10 (cutoff 510 eV) chose the structures. PBEsol (510 eV), rev-vdW-DF2 (510 eV) and RPBE (510 eV) relaxed those again wherever they give a value, with no wider search. All are on r²SCAN+rVV10's lattice. In the DFT code each final energy had a search for lower electronic states with collinear spins, which doesn't try every magnetic order. There is no spin–orbit, zero-point or thermal term, and no vibrations were calculated. The free atom is in each method's lowest state, which needn't be the real atom's.", "search": "Each layer has one atom in the face's smallest cell. It was relaxed from several symmetric places on each of the lowest stacks so far. Each method then relaxed the best again from a shifted start with no symmetry, while the other places may be saddles. The face's smallest cell allows nothing with a longer period, such as a slightly denser or looser layer, a dislocation, a ripple, or an alloy or antiferromagnetic order within a layer, any of which could lie lower. The clean face is unreconstructed too, which favours wetting where the real one reconstructs.", "definitions": "A layer's energy is the best stack's with it less the best without it, for each atom, over the unstrained bulk metal. If the first is negative, a whole layer is lower than large islands on this bare surface, so the metal wets it in equilibrium. If it's positive, this pseudomorphic layer alone doesn't wet.", "known_errors": "This method missed our own mark against measurements. In r²SCAN+rVV10 the first layer's sign gave the observed growth in 29 of 35 pairs, and wrongly said 'wets' in 1 and 'does not wet' in 5, while guessing that metals alone are wetted gets 29. Most of the latter misses are cobalt's. Real growth needn't be in equilibrium, and no nitride or carbide was among those pairs. On twelve of their own faces, metals' layers, which should be zero, were within 0.04 eV of it (about 1% of their cohesive energies). The smallest cell can hold a layer that isn't stable. ", "doubts": ["Some of these results are doubtful; see the notes after them."], "layers'_energies_over_the_bulk_metal_eV": {"layer 1": {"r²SCAN+rVV10": 0.87, "PBEsol": 1.16, "rev-vdW-DF2": 1.12, "RPBE": 1.13}, "layer 2": {"r²SCAN+rVV10": -0.28, "PBEsol": -0.52, "rev-vdW-DF2": -0.5, "RPBE": -0.38}, "layer 3": {"r²SCAN+rVV10": -0.22, "PBEsol": -0.23, "rev-vdW-DF2": -0.23, "RPBE": -0.22}}, "agreement_on_the_sign": {"layer 1": "all 4 methods agree", "layer 2": "all 4 methods agree", "layer 3": "all 4 methods agree"}, "first_layer's_change_of_the_surface_energy_J_per_m2": {"r²SCAN+rVV10": 1.56, "PBEsol": 2.09, "rev-vdW-DF2": 2.0, "RPBE": 2.03}, "first_layer's_binding_against_free_atoms_eV": {"r²SCAN+rVV10": 4.04, "PBEsol": 4.81, "rev-vdW-DF2": 4.45, "RPBE": 3.7}, "free_atom's_unpaired_electrons": {"r²SCAN+rVV10": 5.0, "PBEsol": 5.0, "rev-vdW-DF2": 5.0, "RPBE": 5.0}, "bulk_metal_cohesive_energy_eV": {"r²SCAN+rVV10": 4.91, "PBEsol": 5.97, "rev-vdW-DF2": 5.56, "RPBE": 4.83}, "in_r²SCAN+rVV10": {"surface_cell_ang": [[2.485, -1.657], [1.657, 2.485]], "bulk_metal": "bcc, with a = 2.975 Å", "principal_strains_of_the_layers_percent": {"against its own bcc (100)": [0.4, 0.4]}, "clean_slab": {"work_function_eV": 2.85}, "with 1 layer": {"neighbours_beneath_from_the_first_layer_up": ["1 N at 1.99 Å, and straight above N at a depth of 1.99 Å"], "top_layer's_other_places_over_this_one_eV": {"2 N at 2.37 Å and 2 Ti at 2.60 Å": 1.16}, "bader_charges_from_the_first_layer_up_e": [0.29], "Hirshfeld_moments_from_the_first_layer_up_muB": [2.26], "top_layer's_d_band_centre_within_-10_to_8_eV_of_the_Fermi_level_eV": 0.7, "work_function_eV": 3.49, "atoms_ang": ["Ti 0.000 0.000 2.000", "N 2.071 0.414 2.000", "N 0.000 0.000 4.112", "Ti 2.071 0.414 4.112", "Ti 0.000 0.000 6.226", "N 2.071 0.414 6.231", "N -0.001 0.000 8.323", "Ti 2.070 0.414 8.360", "Ti -0.002 0.000 10.437", "N 2.070 0.414 10.456", "N -0.002 0.000 12.566", "Ti 2.069 0.415 12.543", "Ti -0.002 0.000 14.703", "N 2.069 0.415 14.668", "Ti 2.069 0.415 16.757", "N -0.002 0.000 16.763", "V -0.003 0.000 18.752"]}, "with 2 layers": {"neighbours_beneath_from_the_first_layer_up": ["1 N at 1.97 Å, and straight above N at a depth of 1.97 Å", "4 V at 2.44 Å, and straight above Ti at a depth of 3.13 Å"], "bader_charges_from_the_first_layer_up_e": [0.2, -0.08], "Hirshfeld_moments_from_the_first_layer_up_muB": [0.32, -0.87], "top_layer's_d_band_centre_within_-10_to_8_eV_of_the_Fermi_level_eV": 0.74, "work_function_eV": 3.88, "atoms_ang": ["Ti 0.000 0.000 2.000", "N 2.071 0.414 2.000", "N 0.000 0.000 4.112", "Ti 2.071 0.414 4.112", "Ti 0.001 0.000 6.217", "N 2.072 0.414 6.234", "N 0.001 0.000 8.319", "Ti 2.072 0.414 8.362", "Ti 0.002 0.000 10.442", "N 2.073 0.414 10.447", "N 0.002 -0.001 12.569", "Ti 2.073 0.414 12.524", "Ti 0.003 -0.001 14.704", "N 2.074 0.414 14.666", "Ti 2.074 0.413 16.804", "N 0.003 -0.001 16.737", "V 0.004 -0.001 18.704", "V 2.076 0.413 19.932"]}, "with 3 layers": {"neighbours_beneath_from_the_first_layer_up": ["1 N at 1.97 Å, and straight above N at a depth of 1.97 Å", "4 V at 2.53 Å, and straight above Ti at a depth of 3.34 Å", "4 V at 2.50 Å and 1 V at 2.72 Å, and straight above V at a depth of 2.72 Å"], "bader_charges_from_the_first_layer_up_e": [0.26, -0.03, -0.05], "Hirshfeld_moments_from_the_first_layer_up_muB": [0.52, 0.22, -0.95], "top_layer's_d_band_centre_within_-10_to_8_eV_of_the_Fermi_level_eV": 0.65, "work_function_eV": 3.82, "atoms_ang": ["Ti 0.000 0.000 2.000", "N 2.071 0.414 2.000", "N 0.000 0.000 4.112", "Ti 2.071 0.414 4.112", "Ti 0.000 0.000 6.219", "N 2.071 0.414 6.233", "N 0.000 0.001 8.317", "Ti 2.071 0.415 8.365", "Ti 0.000 0.001 10.434", "N 2.071 0.415 10.452", "N 0.000 0.001 12.566", "Ti 2.071 0.415 12.528", "Ti 0.000 0.001 14.709", "N 2.072 0.416 14.659", "Ti 2.072 0.416 16.773", "N 0.001 0.001 16.753", "V 0.002 0.002 18.723", "V 2.073 0.416 20.110", "V 4.144 0.830 21.440"]}}, "notes_on_the_results": {"doubts": ["The program questioned the state or energy of the free atom in PBEsol (fractionally_occupied_shell) and the free atom in rev-vdW-DF2 (fractionally_occupied_shell)."]}, "run_times": ["r²SCAN+rVV10 relaxation of a clean slab (16 atoms): 395 s on 16 vCPUs (Intel Xeon).", "r²SCAN+rVV10 relaxation of whole layers, with the search for lower states, in the DFT code, 6 runs (17 to 19 atoms): 810 to 3,012 s each on 16 vCPUs (AMD EPYC, Intel Xeon).", "r²SCAN+rVV10 relaxation of whole layers from a shifted start, with no symmetry, in the DFT code, 7 runs (17 to 19 atoms): 224 to 1,035 s each on 16 vCPUs (AMD EPYC, Intel Xeon).", "PBEsol relaxation of a clean slab (16 atoms): 13 s on 16 vCPUs (AMD EPYC).", "PBEsol relaxation of whole layers, with the search for lower states, in the DFT code, 3 runs (17 to 19 atoms): 187 to 398 s each on 16 vCPUs (AMD EPYC, Intel Xeon).", "PBEsol relaxation of whole layers from a shifted start, with no symmetry, in the DFT code, 3 runs (17 to 19 atoms): 78 to 361 s each on 16 vCPUs (AMD EPYC, Intel Xeon).", "rev-vdW-DF2 relaxation of a clean slab (16 atoms): 37 s on 16 vCPUs (Intel Xeon).", "rev-vdW-DF2 relaxation of whole layers, with the search for lower states, in the DFT code, 3 runs (17 to 19 atoms): 231 to 255 s each on 16 vCPUs (AMD EPYC, Intel Xeon).", "rev-vdW-DF2 relaxation of whole layers from a shifted start, with no symmetry, in the DFT code, 3 runs (17 to 19 atoms): 214 to 265 s each on 16 vCPUs (Intel Xeon).", "RPBE relaxation of a clean slab (16 atoms): 23 s on 16 vCPUs (AMD EPYC).", "RPBE relaxation of whole layers, with the search for lower states, in the DFT code, 3 runs (17 to 19 atoms): 270 to 487 s each on 16 vCPUs (AMD EPYC, Intel Xeon).", "RPBE relaxation of whole layers from a shifted start, with no symmetry, in the DFT code, 3 runs (17 to 19 atoms): 95 to 188 s each on 16 vCPUs (Intel Xeon).", "r²SCAN+rVV10 single point of a clean slab, with the search for lower states, in the DFT code (16 atoms): 161 s on 16 vCPUs (AMD EPYC).", "r²SCAN+rVV10 states of a free atom in the DFT code (1 atoms): 96 s on 8 vCPUs (AMD EPYC).", "r²SCAN+rVV10 relaxation of a bulk metal in the DFT code (1 atoms): 13 s on 8 vCPUs (AMD EPYC).", "PBEsol single point of a clean slab, with the search for lower states, in the DFT code (16 atoms): 175 s on 16 vCPUs (Intel Xeon).", "PBEsol states of a free atom in the DFT code (1 atoms): 27 s on 8 vCPUs (AMD EPYC).", "PBEsol relaxation of a bulk metal in the DFT code (1 atoms): 10 s on 8 vCPUs (AMD EPYC).", "rev-vdW-DF2 single point of a clean slab, with the search for lower states, in the DFT code (16 atoms): 163 s on 16 vCPUs (Intel Xeon).", "rev-vdW-DF2 states of a free atom in the DFT code (1 atoms): 82 s on 8 vCPUs (AMD EPYC).", "rev-vdW-DF2 relaxation of a bulk metal in the DFT code (1 atoms): 11 s on 8 vCPUs (AMD EPYC).", "RPBE single point of a clean slab, with the search for lower states, in the DFT code (16 atoms): 134 s on 16 vCPUs (AMD EPYC).", "RPBE states of a free atom in the DFT code (1 atoms): 34 s on 8 vCPUs (AMD EPYC).", "RPBE relaxation of a bulk metal in the DFT code (1 atoms): 10 s on 8 vCPUs (AMD EPYC)."]}